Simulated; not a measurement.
{"property": "how strain changes a point defect's energies", "host": "monoclinic HfO2", "formula": "HfO2", "defect": "Si on a site of Hf paired with Ti on a site of Hf", "symbol": "Si_Hf–Ti_Hf", "method": "Plane-wave PAW DFT, in a supercell of 144 sites with one k-point away from Γ, Gaussian smearing of 0.01 eV and no symmetry, at 0 K and without vibrations, dispersion or spin–orbit coupling. Each charge starts from its own lowest site, structure and spin, which a search of many sites, rebonded shapes and random moves had found in r²SCAN and HSE06, without strain and with an older build. HSE06 relaxed the atoms to 0.005 eV/Å without strain, and to 0.01 at each strain of the series. DD-r²SCAN and r²SCAN each moved the atoms again, without strain. Each method has its own lattice and elastic constants, and its cutoff's middle is 510 eV in HSE06, 570 eV in DD-r²SCAN and 570 eV in r²SCAN. DD-r²SCAN is a dielectric-dependent global hybrid on r²SCAN, whose 22.0% of exact exchange is the inverse of r²SCAN's optical permittivity. Each relaxed cell was searched for lower electronic states, with an open shell's net spin held. A strained one starts from the unstrained structure and magnetic order, so another form may come lower under strain. Dipoles come from the stress less the perfect supercell's, averaged over the defect's own symmetry. Charged formation energies have Kumagai and Oba's correction, with r²SCAN's static permittivity and its slope in the strain. Their dipoles take the band edge's own slope, in place of the program's estimated offset.", "known_error": "Against measurements, and as a share of their mean size, HSE06 missed the volumes of 12 dopants in Si, Ge, GaAs and diamond by 20% on average, the pressure shifts of 16 levels in Si, Ge, GaAs and InP by 19%, and the traceless dipoles of 6 defects in Si and diamond by 26%, with every clear sign right. Most of those levels' shifts are largely the band's own. No other host was checked, and so no oxide or nitride.", "definitions": "Strain and stress are positive in tension. The conventional cell's a lies along x and its b in the plane of x and y, and tensors are listed as xx, yy, zz, yz, xz and xy. The elastic dipole is minus the formation energy's slope in the strain, with the atoms' chemical potentials fixed. The relaxation volume is that energy's slope in the pressure, where 1 Å³ is 6.24 meV/GPa. It's the crystal's change of volume at a fixed number of sites. An atom's listed neighbours are only its nearest, and may leave out bonds that are over about a tenth longer. A charged defect's values depend on where its electrons go, and have the Fermi level tied to the valence band's top unless they name the conduction band. Where a strain splits either edge, dipoles and slopes take its mean, while the series takes the highest valence state and the lowest conduction one. Under biaxial strain the crystal is a film on the named plane with a free face, and under uniaxial stress a bar along the named direction with free sides, both by linear elasticity. The values hold only for the printed form and its copies under the host's symmetry. Any form on an unlike site or along an unlike bond wasn't strained, though it can lie close in energy and have slopes of the other sign.", "notes": ["At the charge -2: Another spin lay close in the search, so the spin is uncertain.", "By the search it can also take the charge -4, -3, +1 and +2, at which it wasn't strained.", "All the methods share a supercell and k-point that needn't have the host's symmetry. Where an unpaired electron has nearly equal orbitals to choose from, that can pick one or turn the dipole.", "At a biaxial strain of -2% in HSE06, the charge 0 may have changed its form, as an atom moved 0.59 Å and its energy is 158 meV lower than the stresses account for."], "host_crystal": {"space_group": "P2_1/c", "a_b_c_Å": {"HSE06": [5.127, 5.174, 5.302], "DD-r²SCAN": [5.102, 5.164, 5.274], "r²SCAN": [5.113, 5.182, 5.295]}, "β_in_HSE06_degrees": 99.6, "volume_per_atom_Å3": {"HSE06": 11.56, "DD-r²SCAN": 11.42, "r²SCAN": 11.53}, "bulk_modulus_GPa": {"HSE06": 209, "DD-r²SCAN": 202, "r²SCAN": 195}, "elastic_constants_in_HSE06_GPa": {"C11": 358, "C12": 180, "C13": 107, "C15": 45, "C22": 421, "C23": 174, "C25": -9, "C33": 305, "C35": 2, "C44": 97, "C46": -11, "C55": 101, "C66": 141}, "band_gap_eV": {"HSE06": 5.72, "DD-r²SCAN": 6.59, "r²SCAN": 4.59}, "gap_under_pressure_meV_per_GPa": {"HSE06": 0.4, "DD-r²SCAN": 7.8, "r²SCAN": 5.4}, "dipole_to_add_per_unit_charge_for_the_conduction_band_in_HSE06_eV": [0.9, 1.7, -2.1, 0.0, -2.7, 0.0]}, "states": [{"charge": 0, "net_spin_μB": 0, "structure_in_HSE06": {"point_group_within_0.1_Å": "1", "in_words": "One Si has 4 O at 1.65 to 1.72 Å, and lies 0.51 Å from a site of Hf, which in the perfect crystal has 7 neighbours at a mean 2.15 Å. One Ti has 5 O at 1.81 to 2.05 Å and 1 O at 2.29 Å, and lies 0.20 Å from a site of Hf, which in the perfect crystal has 7 neighbours at a mean 2.15 Å. The host's other largest moves are O by 0.69 Å, O by 0.40 Å and O by 0.36 Å.", "nearest_atoms_Å": ["Si -0.05 1.54 1.31", "Ti 0.05 -1.53 -1.31", "O 1.21 0.51 1.57", "O 0.56 2.89 0.57", "O -1.11 0.66 0.35", "O 0.07 2.12 2.92", "O 1.06 -2.87 -2.01", "O 1.55 -0.39 -1.02", "O 0.66 -2.08 0.51", "O -0.76 -0.05 -2.48", "O -1.56 -2.38 -0.36", "O -1.22 -2.52 -2.94", "O -1.85 2.91 -0.53"]}, "Bader_charges_and_volumes_in_HSE06": "Si +3.27 e and 3.2 Å³; Ti +2.40 e and 7.4 Å³; the perfect host's Hf +2.77 e and 9.8 Å³; the perfect host's O -1.39 e and 12.5 Å³", "elastic_dipole_eV": {"HSE06": [-8.4, -14.3, -3.5, -3.0, -4.7, -9.7], "DD-r²SCAN": [-8.2, -15.4, -2.4, -3.3, -5.1, -10.1], "r²SCAN": [-7.3, -14.0, -2.3, -3.2, -4.8, -9.7]}, "relaxation_volume_Å3": {"HSE06": -4.6, "DD-r²SCAN": -3.4, "r²SCAN": -3.3}, "slopes_of_the_formation_energy": {"meV_per_%_of_biaxial_strain": {"(0 0 1)": {"HSE06": 179, "DD-r²SCAN": 198, "r²SCAN": 177}}, "meV_per_%_of_strain_under_uniaxial_stress": {"[1 0 0]": {"HSE06": 2, "DD-r²SCAN": -9, "r²SCAN": -8}}}}, {"charge": -1, "net_spin_μB": 1, "structure_in_HSE06": {"point_group_within_0.04_Å": "1", "in_words": "One Ti has 7 O at 2.00 to 2.33 Å and 1 Si at 2.83 Å, and lies on a site of Hf, which in the perfect crystal has 7 neighbours at a mean 2.15 Å. One Si has 4 O at 1.64 to 1.72 Å, and lies 0.78 Å from a site of Hf, which in the perfect crystal has 7 neighbours at a mean 2.15 Å. The host's other largest moves are O by 0.56 Å and O by 0.34 Å. The largest moments, in μB, are 0.87 on Ti.", "nearest_atoms_Å": ["Ti -1.00 0.43 -0.92", "Si 0.99 -0.42 0.91", "O 0.38 -1.48 2.01", "O 0.02 0.91 1.01", "O 0.49 -0.89 -0.59", "O 2.59 -0.96 0.57", "O 0.21 1.88 -1.58", "O -2.41 1.50 0.15", "O -1.61 -1.07 -2.29", "O -2.12 1.48 -2.50", "O -2.08 -1.18 0.37"]}, "Bader_charges_and_volumes_in_HSE06": "Ti +2.08 e and 8.3 Å³; Si +3.27 e and 3.3 Å³", "elastic_dipole_eV": {"HSE06": [-2.1, -7.5, 3.6, -1.4, 2.8, 3.1], "DD-r²SCAN": [-1.6, -8.7, 5.6, -1.0, 2.6, 2.8], "r²SCAN": [-1.7, -8.5, 4.9, -1.0, 2.6, 2.4]}, "relaxation_volume_Å3": {"HSE06": -0.5, "DD-r²SCAN": 1.0, "r²SCAN": 0.6}, "relaxation_volume_with_the_Fermi_level_at_the_conduction_band_Å3": {"HSE06": -0.5, "DD-r²SCAN": -0.3, "r²SCAN": -0.3}, "slopes_of_the_formation_energy": {"meV_per_%_of_biaxial_strain": {"(0 0 1)": {"HSE06": 139, "DD-r²SCAN": 165, "r²SCAN": 156}}, "meV_per_%_of_strain_under_uniaxial_stress": {"[1 0 0]": {"HSE06": 11, "DD-r²SCAN": -2, "r²SCAN": 1}}}}, {"charge": -2, "net_spin_μB": 0, "structure_in_HSE06": {"point_group_within_0.1_Å": "1", "in_words": "One Si has 3 O at 1.66 to 1.67 Å, and lies 0.68 Å from a site of Hf, which in the perfect crystal has 7 neighbours at a mean 2.15 Å. One Ti has 7 O at 2.01 to 2.29 Å and 1 Si at 2.83 Å, and lies on a site of Hf, which in the perfect crystal has 7 neighbours at a mean 2.15 Å. The largest moments, in μB, are 0.87 on Ti and -0.56 on Si.", "nearest_atoms_Å": ["Si -0.96 0.32 -0.99", "Ti 0.95 -0.32 0.99", "O 0.24 -0.82 -0.93", "O -0.37 1.58 -1.92", "O -0.76 0.88 0.57", "O -0.27 -1.76 1.68", "O 1.53 1.16 2.38", "O 2.47 -1.41 -0.03", "O 2.04 -1.35 2.61", "O 2.01 1.29 -0.25"]}, "Bader_charges_and_volumes_in_HSE06": "Si +2.51 e and 7.8 Å³; Ti +2.09 e and 8.3 Å³", "elastic_dipole_eV": {"HSE06": [9.3, -4.1, 0.5, -0.4, -0.7, -1.7], "DD-r²SCAN": [11.2, -4.5, 4.1, -0.4, -1.3, -1.7], "r²SCAN": [10.1, -4.8, 3.0, -0.4, -1.0, -1.8]}, "relaxation_volume_Å3": {"HSE06": 2.8, "DD-r²SCAN": 5.5, "r²SCAN": 4.7}, "relaxation_volume_with_the_Fermi_level_at_the_conduction_band_Å3": {"HSE06": 2.7, "DD-r²SCAN": 3.0, "r²SCAN": 2.9}, "slopes_of_the_formation_energy": {"meV_per_%_of_biaxial_strain": {"(0 0 1)": {"HSE06": -50, "DD-r²SCAN": -31, "r²SCAN": -28}}, "meV_per_%_of_strain_under_uniaxial_stress": {"[1 0 0]": {"HSE06": -111, "DD-r²SCAN": -134, "r²SCAN": -122}}}}], "levels": [{"transition": "(0/-1)", "notes": ["These charges' lowest forms are different centres, on unlike sites, along unlike axes or with their parts exchanged. So this level and its shifts hold only if the defect can move from one to the other."], "above_the_valence_band_eV": {"HSE06": 3.67, "DD-r²SCAN": 4.04, "r²SCAN": 3.26}, "growth_of_its_distance_from_the_valence_band_meV_per_GPa": {"HSE06": 26, "DD-r²SCAN": 27, "r²SCAN": 24}, "growth_of_its_distance_from_the_conduction_band_meV_per_GPa": {"HSE06": -25, "DD-r²SCAN": -19, "r²SCAN": -19}}, {"transition": "(-1/-2)", "above_the_valence_band_eV": {"HSE06": 4.89, "DD-r²SCAN": 5.35, "r²SCAN": 4.03}, "growth_of_its_distance_from_the_valence_band_meV_per_GPa": {"HSE06": 20, "DD-r²SCAN": 29, "r²SCAN": 26}, "growth_of_its_distance_from_the_conduction_band_meV_per_GPa": {"HSE06": -20, "DD-r²SCAN": -21, "r²SCAN": -20}}], "agreement_of_the_methods": "Each of the defect's volumes and slopes has 3 methods. Of the 14 that aren't close to zero, they differ on the sign of 3 (the uniaxial slope for the charge 0 on [1 0 0], the volume of the charge -1 and the uniaxial slope for the charge -1 on [1 0 0]), and their range is a median 27% of the largest size. They agree on the order of the charges' volumes.", "series_in_HSE06": {"hydrostatic_pressure": {"volume_change_%": [-1.5, 0.0, 1.5], "pressure_GPa": [3.05, 0.0, -3.16], "band_gap_eV": [5.732, 5.718, 5.723], "charge_0": {"change_in_formation_energy_meV": [-89, 0, 84], "mean_distance_from_Si_to_its_4_nearest_O_Å": [1.676, 1.674, 1.674], "mean_distance_from_Ti_to_its_3_nearest_O_Å": [1.903, 1.909, 1.915]}, "charge_-1": {"change_in_formation_energy_meV": [-4, 0, 11], "mean_distance_from_Ti_to_its_6_nearest_O_Å": [2.098, 2.106, 2.113], "mean_distance_from_Si_to_its_4_nearest_O_Å": [1.667, 1.664, 1.663]}, "charge_-2": {"change_in_formation_energy_meV": [73, 0, -42], "mean_distance_from_Si_to_its_3_nearest_O_Å": [1.668, 1.666, 1.665], "mean_distance_from_Ti_to_its_6_nearest_O_Å": [2.107, 2.115, 2.123]}, "(0/-1)_between_different_centres_above_the_valence_band_eV": [3.754, 3.67, 3.597], "(-1/-2)_above_the_valence_band_eV": [4.968, 4.891, 4.838]}, "biaxial_strain_on_(0 0 1)": {"strain_%": [-2.0, -1.0, 0.0, 1.0, 2.0], "stress_GPa": [-8.91, -4.41, 0.0, 4.24, 8.28], "volume_change_per_unit_strain": 1.08, "band_gap_eV": [5.882, 5.782, 5.718, 5.67, 5.63], "rise_of_the_valence_top_beyond_its_mean_slope_meV": [-37, -8, 0, -7, -28], "charge_0": {"change_in_formation_energy_meV": [-719, -212, 0, 146, 224], "mean_distance_from_Si_to_its_4_nearest_O_Å": [1.77, 1.676, 1.674, 1.673, 1.672], "mean_distance_from_Ti_to_its_3_nearest_O_Å": [1.903, 1.907, 1.909, 1.911, 1.913]}, "charge_-1": {"change_in_formation_energy_meV": [-374, -165, 0, 114, 174], "mean_distance_from_Ti_to_its_6_nearest_O_Å": [2.099, 2.102, 2.106, 2.11, 2.113], "mean_distance_from_Si_to_its_4_nearest_O_Å": [1.663, 1.664, 1.664, 1.664, 1.664]}, "charge_-2": {"change_in_formation_energy_meV": [75, 40, 0, -58, -136], "mean_distance_from_Si_to_its_3_nearest_O_Å": [1.669, 1.667, 1.666, 1.665, 1.664], "mean_distance_from_Ti_to_its_6_nearest_O_Å": [2.108, 2.111, 2.115, 2.12, 2.124]}, "(0/-1)_between_different_centres_above_the_valence_band_eV": [4.014, 3.716, 3.67, 3.637, 3.62], "(-1/-2)_above_the_valence_band_eV": [5.34, 5.097, 4.891, 4.719, 4.582]}, "uniaxial_stress_along_[1 0 0]": {"strain_%": [-1.0, 0.0, 1.0], "stress_GPa": [-2.48, 0.0, 2.59], "volume_change_per_unit_strain": 0.49, "band_gap_eV": [5.737, 5.718, 5.7], "charge_0": {"change_in_formation_energy_meV": [-4, 0, -1], "mean_distance_from_Si_to_its_4_nearest_O_Å": [1.677, 1.674, 1.672], "mean_distance_from_Ti_to_its_3_nearest_O_Å": [1.91, 1.909, 1.908]}, "charge_-1": {"change_in_formation_energy_meV": [-10, 0, 11], "mean_distance_from_Ti_to_its_6_nearest_O_Å": [2.105, 2.106, 2.107], "mean_distance_from_Si_to_its_4_nearest_O_Å": [1.665, 1.664, 1.663]}, "charge_-2": {"change_in_formation_energy_meV": [111, 0, -113], "mean_distance_from_Si_to_its_3_nearest_O_Å": [1.668, 1.666, 1.664], "mean_distance_from_Ti_to_its_6_nearest_O_Å": [2.113, 2.115, 2.117]}, "(0/-1)_between_different_centres_above_the_valence_band_eV": [3.664, 3.67, 3.681], "(-1/-2)_above_the_valence_band_eV": [5.012, 4.891, 4.767]}}, "run_times": ["HSE06 relaxation and search for lower states of the perfect supercell, in the DFT code (144 atoms): 42 s on one H200.", "HSE06 relaxation and search for lower states, in the DFT code, 4 runs (144 atoms): 43 to 65 s each on one H100.", "HSE06 relaxations and searches for lower states under strain of the perfect supercell, in the DFT code, 2 runs (144 atoms): 76 to 92 s each on one H200.", "HSE06 relaxations and searches for lower states under strain of the perfect supercell, in the DFT code (144 atoms): 138 s on one H100.", "HSE06 relaxations and searches for lower states under strain, in the DFT code, 3 runs (144 atoms): 290 to 449 s each on one H100.", "DD-r²SCAN relaxation and search for lower states of the perfect supercell, in the DFT code (144 atoms): 56 s on one H200.", "DD-r²SCAN relaxation and search for lower states, in the DFT code, 3 runs (144 atoms): 61 to 97 s each on one H100.", "r²SCAN relaxation and search for lower states of the perfect supercell, in the DFT code (144 atoms): 178 s on 16 vCPUs (AMD EPYC).", "r²SCAN relaxation and search for lower states, in the DFT code, 3 runs (144 atoms): 266 to 448 s each on 16 vCPUs (Intel Xeon 6975P-C)."]}